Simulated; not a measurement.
{"formula": "Sc3Ta3Ru10B4", "space_group": "Amm2", "property": "orbital make-up of the electronic states", "method": {"name": "r²SCAN, with Löwdin's projections of the states", "program": "our DFT code", "known_error": "In our tests on 61 crystals, our DFT code and VASP agreed within 0.05 eV on a centre and 1 point on a share nine times in ten, but another choice of orbitals often changes a share by 10 to 60% of itself, and typically moves a centre by 0.1 eV, or by 0.3 for an early metal's d and 0.7 for a metal's p."}, "notes": ["Our DFT code projects the states on free atoms' orbitals, made orthogonal by Löwdin's method, and our own script averages over energy, so counts and shares are approximate.", "A shell's centre is the mean energy of the middle 80% of its filled states, over all its element's atoms, and its marks are the means around their 10% and 90% points. Its count includes its share of the bonds, so a formally empty shell has one too.", "Energies are from the Fermi level, and states are counted down to −12 eV, or −17 for Sc 3d, Ta 5d and B 2p. A shell may have gaps between its marks, so its centre is a mean and needn't be a level. Weight in a distant band can pull a mark far out, and the centre too.", "Densities of states are of both spins, and are converged to about 5%, except beside narrow peaks and in dips. Those at the Fermi level are averaged over about 0.1 eV, so beside a steep edge they take in its tail.", "The rest of the states lies in shells that aren't named, such as most elements' outer s, or in no orbital, as between the atoms. Most metals' empty p shells aren't projected on, so their neighbours' counts and shares take in part of that weight.", "The d shell of Sc is wide enough to take in part of the neighbours' states, so its weight in the filled states and at the Fermi level can be too high.", "These states are calculated without spin–orbit coupling, which would split Ta 5d."], "values": {"filled_shells": {"Sc 3d": {"electrons_per_atom": 1.8, "centre_eV": -2.03, "lower_mark_eV": -4.8, "upper_mark_eV": -0.4}, "Ta 5d": {"electrons_per_atom": 3.7, "centre_eV": -2.9, "lower_mark_eV": -5.0, "upper_mark_eV": -0.9}, "Ru 4d": {"electrons_per_atom": 7.3, "centre_eV": -2.59, "lower_mark_eV": -5.1, "upper_mark_eV": -0.7}, "B 2p": {"electrons_per_atom": 2.4, "centre_eV": -3.97, "lower_mark_eV": -5.9, "upper_mark_eV": -1.1}}, "states_at_the_fermi_level_per_eV_per_atom": 0.61, "mean_states_per_eV_per_atom_in_ranges_from_the_fermi_level": {"−1.5 to 0 eV": 0.99, "−0.3 to 0 eV": 0.69, "0 to 0.3 eV": 0.42, "0 to 1.5 eV": 0.26}, "shares_at_the_fermi_level_percent": {"Ru 4d": 56, "Sc 3d": 11, "Ta 5d": 10, "B 2p": 8, "the rest": 15}, "states_at_the_fermi_level_per_eV_per_atom_of_its_element": {"Sc 3d": 0.46, "Ta 5d": 0.42, "Ru 4d": 0.68, "B 2p": 0.23}}, "structure": {"cell": {"a": 3.054, "b": 13.292, "c": 13.306}, "sites": [["Sc", "2a", 0, 0, 0], ["Sc", "4d", 0, 0.1747, 0.3242], ["Ta", "2a", 0, 0, 0.6503], ["Ta", "4d", 0, 0.2479, 0.0734], ["Ru", "2b", 0.5, 0, 0.3271], ["Ru", "2b", 0.5, 0, 0.8196], ["Ru", "4e", 0.5, 0.1025, 0.5081], ["Ru", "4e", 0.5, 0.1055, 0.1485], ["Ru", "4e", 0.5, 0.1727, 0.7153], ["Ru", "4e", 0.5, 0.1765, 0.9287], ["B", "2a", 0, 0, 0.2047], ["B", "2a", 0, 0, 0.4454], ["B", "4d", 0, 0.1224, 0.8237]], "relaxed_in": "r²SCAN", "starting_structure": "a guess, made by putting other elements into another crystal's structure, and relaxing or resizing it with learned potentials"}, "ground_state": {"method": "r²SCAN", "program": "our DFT code", "energy_above_hull_meV_per_atom": 3, "magnetic_order": "none"}, "notes_on_the_results": {"notes": ["Within 1.5 eV of the Fermi level the density of states, per eV and atom and averaged over about 0.1 eV, is highest (1.25) at −1.10 eV. Within 1.5 eV of the Fermi level it is lowest (0.053) at +0.95 eV."]}, "run_times": {"this_property": ["Our DFT code, r²SCAN single point with density of states (20 atoms, 192 k-points, 1,029-point k-mesh for the density of states): 3.8 min on 16 vCPUs (Intel Xeon)."]}}